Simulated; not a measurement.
{"property": "nucleation of a metal on a surface: a small cluster, flat against heaped", "metal": "Ni", "atoms": 6, "substrate": "monolayer WS₂", "series": ["Ni clusters on monolayer WS₂, by the number of atoms", "Clusters of 6 atoms on monolayer WS₂, by the metal", "Clusters of 6 Ni atoms, by the substrate"], "slab": "It's one free-standing layer. Its cell has 48 atoms.", "method": "Plane-wave PAW DFT, with a dipole correction, a 2×2 k-mesh and 0.03 eV of Gaussian smearing, from which the energies are extrapolated to none. r²SCAN+rVV10 (cutoff 510 eV) chose the structures. PBEsol (420 eV) and rev-vdW-DF2 (420 eV) relaxed those again wherever they give a value, with no wider search. Each of these has its own lattice constant. HSE06+D3(BJ) (420 eV) gives single points on r²SCAN+rVV10's structures. In the DFT code each final energy had a search for lower electronic states with collinear spins, which doesn't try every magnetic order. There is no spin–orbit, zero-point or thermal term, and no vibrations were calculated. The free atom is in each method's lowest state, which needn't be the real atom's.", "search": "The learned potentials PET-MAD-S v1.6.0 and PET-OMat-S v1.0.0 (with D3) and a third one relaxed 510 random, grown and altered starts, and any that split or came within 4.3 Å of its periodic image was dropped. r²SCAN+rVV10 at 450 eV on a 1×1 k-mesh shifted off Γ began to relax 22 of their low structures, and went on with 8, of which 3 had the full settings. A potential also chose some of the relaxations' steps, but every structure here ends on DFT's own forces (at most 0.06 eV/Å, or 0.08 in the other relaxed methods).", "definitions": "A cluster is heaped if an atom sits on top of others, or stands over 1.2 Å above one and clearly further from the slab, so an upright one counts. Any other is called flat, and can be tilted, puckered or even three-dimensional. Either may be a saddle. One under which a bond of the slab has parted counts apart, as reacted. Reactions, alloying and defects weren't searched for. But for their difference, the energies are of the lower of flat and heaped, and a positive binding is a gain.", "known_errors": "This method missed our own marks against measurements. In r²SCAN+rVV10, dimers' binding on metals had a median error of 47% (0.09 eV; always guessing the measured median gives 34%), too strong in 6 of 14, with the right sign in 10 of 11 changes over 0.1 eV. Lone atoms' binding, nearly all on metals, had a median error of 26% (0.53 eV; always guessing the measured median gives 15%), too strong in 21 of 26, with the right sign in 48 of 62 changes over 0.1 eV. Whether the flat cluster of six is the lower gave the observed wetting in 50 of 59 pairs, and wrongly said 'wets' in 9 and 'does not wet' in 0, while guessing that metals alone are wetted gets 50. No nitride, silica or passivated face was among these. A search of twice the effort from another seed, on 25 random pairs of this sort, ended over 0.1 eV lower for 8 of 129 structures and as much higher for 1 (by at most 1.2 eV, or 11% of that one's binding against free atoms). It found 6 forms that the first hadn't, and missed 3. With a denser mesh (and a metal one layer thicker) or a wider sheet, the binding per atom of 12 clusters of four against free atoms moved by at most 0.09 eV (2%). Heaped less flat moved by at most 0.11 eV (10% of its mean size), but for one case whose new search missed the lowest heap, by 2.0 eV.", "doubts": ["Some of these results are doubtful; see the notes after them."], "energies_eV": {"heaped less flat, for the whole cluster (positive if flat is lower)": {"r²SCAN+rVV10": 0.23, "PBEsol": 1.32, "rev-vdW-DF2": 0.48, "HSE06+D3(BJ)": -0.12}, "binding per atom, against lone adatoms": {"r²SCAN+rVV10": 0.16, "PBEsol": 0.16, "rev-vdW-DF2": 0.15, "HSE06+D3(BJ)": 0.14}, "binding of the last atom, against a lone adatom": {"r²SCAN+rVV10": 0.18, "PBEsol": 0.17, "rev-vdW-DF2": 0.16}, "energy per atom over the bulk metal": {"r²SCAN+rVV10": 1.7, "PBEsol": 1.49, "rev-vdW-DF2": 1.56}, "binding per atom, against free atoms": {"r²SCAN+rVV10": 3.15, "PBEsol": 3.97, "rev-vdW-DF2": 3.32, "HSE06+D3(BJ)": 2.34}, "binding against two clusters, of 4 and 2 atoms": {"r²SCAN+rVV10": 0.35, "PBEsol": 0.34, "rev-vdW-DF2": 0.32, "HSE06+D3(BJ)": 0.33}, "binding against two clusters, of 3 and 3 atoms": {"r²SCAN+rVV10": 0.28, "PBEsol": 0.27, "rev-vdW-DF2": 0.26}}, "agreement_on_the_sign": {"heaped less flat, for the whole cluster (positive if flat is lower)": "the methods disagree", "binding per atom, against lone adatoms": "all 4 methods agree"}, "structures_in_r²SCAN+rVV10": {"surface_cell_ang": [[12.68, 0.0], [6.34, 10.98]], "flat": {"shape": "planar", "raised_atoms": 0, "distances_between_neighbours_ang": [2.99, 3.01, 3.01, 3.03, 3.09, 3.1, 3.1, 3.12, 3.13], "each_atom's_nearest_in_the_slab_ang": ["S 2.06, S 2.10, S 2.17", "S 2.08, S 2.08, S 2.19", "S 2.06, S 2.10, S 2.17", "S 2.08, S 2.13, S 2.13", "S 2.08, S 2.08, S 2.16", "S 2.05, S 2.13, S 2.13"], "heights_over_the_clean_slab's_highest_atom_but_H_ang": [1.03, 1.03, 1.02, 1.04, 1.01, 1.0], "largest_move_of_a_slab_atom_but_H_ang": 0.08, "bader_charge_e": 1.88, "atoms'_Hirshfeld_moments_muB": [0.0, 0.0, 0.0, 0.0, 0.0, 0.0], "moment_of_the_cell_muB": 0.0, "highest_filled_and_lowest_empty_level_on_the_mesh_from_the_vacuum_eV": [-4.84, -3.58], "binding_within_the_cluster_lifted_off_and_frozen_eV": 6.73, "binding_of_that_frozen_cluster_to_the_slab_eV": 12.16, "distance_to_its_periodic_image_ang": 5.6, "atoms_from_its_middle_ang": ["Ni -2.31 1.30 0.01", "Ni -0.78 -1.28 0.01", "Ni 2.34 -1.29 0.00", "Ni 0.79 1.29 0.02", "Ni 3.88 1.32 -0.01", "Ni -3.91 -1.35 -0.02"], "nearest_slab_atoms_ang": ["S -2.37 -0.47 -1.06", "S 0.79 -0.46 -1.08", "S 4.02 -0.51 -0.99", "S 2.35 2.35 -0.98", "S -0.78 2.35 -0.97", "S -5.58 -0.45 -0.98", "S -3.97 -3.25 -0.99", "S 5.56 2.30 -0.95", "S -3.98 2.30 -0.96", "S 2.38 -3.23 -0.97", "S -0.79 -3.22 -0.98", "W 3.97 1.38 -2.60", "W -3.99 -1.39 -2.63", "W -2.39 1.40 -2.62", "W 2.40 -1.39 -2.64", "W 0.79 1.40 -2.64", "W -0.79 -1.40 -2.65"]}, "heaped": {"shape": "three-dimensional", "raised_atoms": 2, "distances_between_neighbours_ang": [2.24, 2.24, 2.28, 2.28, 2.32, 2.32, 2.44, 2.44, 2.48, 2.48, 3.0], "each_atom's_nearest_in_the_slab_ang": ["S 3.24", "S 2.18", "S 2.18", "S 2.09, S 2.16, S 2.17", "S 4.36", "S 2.09, S 2.16, S 2.17"], "heights_over_the_clean_slab's_highest_atom_but_H_ang": [2.94, 2.13, 2.13, 1.05, 4.06, 1.05], "largest_move_of_a_slab_atom_but_H_ang": 0.1, "bader_charge_e": 0.87, "atoms'_Hirshfeld_moments_muB": [1.2, 0.9, 0.9, 0.0, 1.0, 0.0], "moment_of_the_cell_muB": 4.0, "highest_filled_and_lowest_empty_level_on_the_mesh_from_the_vacuum_eV": [-4.23, -3.79], "binding_within_the_cluster_lifted_off_and_frozen_eV": 13.07, "binding_of_that_frozen_cluster_to_the_slab_eV": 5.59, "distance_to_its_periodic_image_ang": 9.6, "atoms_from_its_middle_ang": ["Ni 0.72 -0.41 0.71", "Ni -1.45 -0.48 -0.10", "Ni -0.31 1.50 -0.10", "Ni 0.28 -1.89 -1.18", "Ni -1.00 0.58 1.83", "Ni 1.78 0.71 -1.18"], "nearest_slab_atoms_ang": ["S 1.91 -1.10 -2.22", "S 0.17 1.73 -2.20", "S -1.41 -1.02 -2.20", "S 3.43 1.70 -2.16", "S 0.24 -3.82 -2.16", "W 1.83 0.78 -3.80", "W 0.24 -1.98 -3.80", "S -2.94 1.70 -2.24"]}}, "states_in_HSE06+D3(BJ)": {"flat": {"moment_of_the_cell_muB": 0.0, "highest_filled_and_lowest_empty_level_on_the_mesh_from_the_vacuum_eV": [-5.13, -3.28]}, "heaped": {"moment_of_the_cell_muB": 4.0, "highest_filled_and_lowest_empty_level_on_the_mesh_from_the_vacuum_eV": [-4.13, -3.39]}, "clean slab": {"band_edges_from_the_vacuum_on_a_3x3_mesh_through_Gamma_eV": [-6.12, -3.79]}, "D3's_part_of_heaped_less_flat_which_can_jump_with_coordination_eV": 0.76}, "lone_adatom": {"binding_against_the_free_atom_eV": {"r²SCAN+rVV10": 2.99, "PBEsol": 3.8, "rev-vdW-DF2": 3.17, "HSE06+D3(BJ)": 2.2}, "in_r²SCAN+rVV10": {"each_atom's_nearest_in_the_slab_ang": ["S 2.10, S 2.10, S 2.10"], "heights_over_the_clean_slab's_highest_atom_but_H_ang": [0.95], "largest_move_of_a_slab_atom_but_H_ang": 0.08, "bader_charge_e": 0.38, "atoms'_Hirshfeld_moments_muB": [0.0], "moment_of_the_cell_muB": 0.0, "highest_filled_and_lowest_empty_level_on_the_mesh_from_the_vacuum_eV": [-5.48, -3.55]}}, "free_atom's_unpaired_electrons": {"r²SCAN+rVV10": 2.0, "PBEsol": 2.0, "rev-vdW-DF2": 2.0, "HSE06+D3(BJ)": 2.0}, "bulk_metal_cohesive_energy_eV": {"r²SCAN+rVV10": 4.85, "PBEsol": 5.46, "rev-vdW-DF2": 4.88}, "clean_slab_in_r²SCAN+rVV10": {"band_edges_from_the_vacuum_on_a_3x3_mesh_through_Gamma_eV": [-5.95, -3.98]}, "other_runs": "Those of the lone adatom, the clean slab and the other references are in this pair's record of two atoms, and each smaller cluster's in its own.", "notes_on_the_results": {"doubts": ["The program questioned the state or energy of the lone adatom in HSE06+D3(BJ) (dispersion_reference_change), the flat cluster in HSE06+D3(BJ) (dispersion_reference_change) and the free atom in rev-vdW-DF2 (unfinished_search)."]}, "run_times": ["relaxations with a learned potential, and not DFT, 5 runs (54 atoms): 1 to 20 s each on one shared H100.", "search for a cluster's structures on the learned potential PET-MAD-S v1.6.0 (54 atoms): 316 s on 8 vCPUs (AMD EPYC).", "search for a cluster's structures on the learned potential PET-OMat-S v1.0.0 (54 atoms): 263 s on 8 vCPUs (AMD EPYC).", "r²SCAN+rVV10 points of a first look at a cluster, in the DFT code, 9 runs (54 atoms): 76 to 265 s each on 8 vCPUs (AMD EPYC, AMD EPYC 9755, Intel Xeon).", "r²SCAN+rVV10 points of a first look at a cluster (first steps chosen on PET-MAD-S v1.6.0, corrected to them), in the DFT code, 7 runs (54 atoms): 85 to 244 s each on 8 vCPUs (AMD EPYC, AMD EPYC 9755, Intel Xeon).", "r²SCAN+rVV10 points of a first look at a cluster (first steps chosen on PET-OMat-S v1.0.0, corrected to them), in the DFT code, 6 runs (54 atoms): 64 to 200 s each on 8 vCPUs (AMD EPYC, AMD EPYC 9755, Intel Xeon).", "r²SCAN+rVV10 points that relax a cluster (first steps chosen on PET-OMat-S v1.0.0, corrected to them), in the DFT code, 2 runs (54 atoms): 48 to 84 s each on 8 vCPUs (AMD EPYC, AMD EPYC 9755).", "r²SCAN+rVV10 points that relax a cluster, in the DFT code, 5 runs (54 atoms): 50 to 616 s each on 8 vCPUs (AMD EPYC, AMD EPYC 9755, Intel Xeon).", "r²SCAN+rVV10 points that relax a cluster (first steps chosen on PET-MAD-S v1.6.0, corrected to them), in the DFT code (54 atoms): 236 s on 8 vCPUs (AMD EPYC).", "r²SCAN+rVV10 points that relax a cluster, with the search for lower states (first steps chosen on PET-OMat-S v1.0.0, corrected to them), in the DFT code (54 atoms): 751 s on 16 vCPUs (Intel Xeon).", "r²SCAN+rVV10 points that relax a cluster, with the search for lower states, in the DFT code (54 atoms): 1,279 s on 16 vCPUs (Intel Xeon Platinum 8488C).", "r²SCAN+rVV10 points that relax a cluster, with the search for lower states (first steps chosen on PET-MAD-S v1.6.0, corrected to them), in the DFT code (54 atoms): 1,308 s on 16 vCPUs (Intel Xeon).", "PBEsol points that relax a cluster, with the search for lower states (first steps chosen on PET-OMat-S v1.0.0, corrected to them), in the DFT code (54 atoms): 181 s on 16 vCPUs (Intel Xeon).", "rev-vdW-DF2 points that relax a cluster, with the search for lower states (first steps chosen on PET-OMat-S v1.0.0, corrected to them), in the DFT code (54 atoms): 158 s on 16 vCPUs (Intel Xeon).", "HSE06+D3(BJ) single point of a cluster on its slab, with the search for lower states, in the DFT code, 2 runs (54 atoms): 873 to 6,485 s each on 32 vCPUs (Intel Xeon).", "r²SCAN+rVV10 single points of a cluster lifted off its slab, with the search for lower states, in the DFT code, 2 runs (6 atoms): 1,405 to 1,845 s each on 8 vCPUs (AMD EPYC 9755, Intel Xeon).", "PBEsol points that relax a cluster, with the search for lower states, in the DFT code (54 atoms): 308 s on 16 vCPUs (Intel Xeon).", "rev-vdW-DF2 points that relax a cluster, with the search for lower states, in the DFT code (54 atoms): 1,051 s on 16 vCPUs (Intel Xeon)."]}